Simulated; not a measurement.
{"formula": "Zn13Al16", "space_group": "I-43m", "property": "relaxed structure and formation energy", "method": {"name": "r²SCAN", "program": "dft", "known_error": "On alloys and other crystals with few anions or none in our tests, it missed measured formation enthalpies by 0.05 eV per atom and volumes by 1.5% on average. Its competing phases and elements may have used any of our builds. Put on one zero, their energies agreed within 0.13 meV per atom in nine of ten, but about one magnetic run in fifty ended in another state."}, "notes": ["A learned potential took the relaxation's first steps, and DFT finished it. No distortion of lower symmetry was looked for, except any that an order of spins or orbitals brings, so the crystal may be unstable against one.", "The hull is built from a list of measured and predicted phases of these elements, in the same method. Most of those were relaxed by a learned potential and then loosely by DFT, which in a few left the potential's cell as it was.", "The states at the Fermi level are averaged over about 0.1 eV.", "A label such as Zn1 counts that element's sites, in the structure's order.", "The formation energy is relative to hcp Zn and fcc Al.", "Our list of phases has no other structure of this formula, so none was compared."], "structure": {"cell": {"a": 9.732}, "sites": [["Zn", "2a", 0, 0, 0], ["Zn", "24g", 0.1357, 0.1357, 0.445], ["Al", "8c", 0.1693, 0.1693, 0.1693], ["Al", "24g", 0.0981, 0.0981, 0.7089]], "relaxed_in": "r²SCAN", "before_relaxation": {"source": "a guess, made by putting other elements into another crystal's structure, and relaxing or resizing it with learned potentials", "space_group": "I-43m", "cell": {"a": 9.732}, "sites": [["Zn", "2a", 0, 0, 0], ["Zn", "24g", 0.1356, 0.1356, 0.4459], ["Al", "8c", 0.1676, 0.1676, 0.1676], ["Al", "24g", 0.0979, 0.0979, 0.7079]]}}, "values": {"formation_energy_eV_per_atom": 0.096, "energy_above_hull_meV_per_atom": 96, "cohesive_energy_eV_per_atom": 2.55, "band_gap_eV": 0.0, "states_at_fermi_level_per_eV_per_atom": 0.29, "unenhanced_sommerfeld_coefficient_mJ_per_K2_per_mol_of_atoms": 0.68, "density_g_per_cm3": 4.62, "volume_Å3_per_atom": 15.89, "magnetic_order": "none", "dimensions_of_bonding": 3, "is_polar": false, "nearest_neighbours_Å": {"Zn–Al": 2.62}, "neighbours": {"Zn1": "16 Al (4 at 2.85 and 12 at 3.14 Å)", "Zn2": "6 Al (1 at 2.62, 3 at 2.72 and 2 at 2.75 Å) and 6 Zn (2 at 2.85 and 4 at 3.00 Å)", "Al1": "4 Zn (3 at 2.72 and 1 at 2.85 Å) and 9 Al (6 at 2.94 and 3 at 3.23 Å)", "Al2": "6 Zn (5 at 2.62 to 2.75 and 1 at 3.14 Å) and 6 Al at 2.66 to 3.23 Å"}, "lowest_mixture_of_other_formulas": [{"formula": "Al", "share_of_atoms": 0.552}, {"formula": "Zn", "share_of_atoms": 0.448}], "energy_above_that_mixture_meV_per_atom": 96}, "notes_on_the_results": {"notes": ["The relaxed crystal is itself among the listed phases, one built by analogy with a form of Mg₁₃Al₁₆.", "No lower state came from starting with parallel spins."]}, "run_times": {"relaxation_and_ground_state": ["The learned potential PET-MAD, first guess at the structure, which DFT may not use (29 atoms): 12 s on 4 vCPUs (AMD EPYC).", "r²SCAN single point, 2 runs (29 atoms): 22 s (3×3×3 k-mesh, spin-polarised) and 30 s (5×5×5 k-mesh, light settings) on 4 vCPUs (Intel Xeon).", "r²SCAN single point, 3 runs (29 atoms): from 7 s (6×6×6 k-mesh) to 10 s (5×5×5 k-mesh, spin-polarised, light settings) on 16 vCPUs (AMD EPYC), summing to 26 s.", "r²SCAN relaxation (29 atoms, 5×5×5 k-mesh, 4 steps): 9 s on 16 vCPUs (AMD EPYC).", "r²SCAN single point with band energies (29 atoms, 5×5×5 k-mesh, bands at 29 k-points): 11 s on 16 vCPUs (AMD EPYC).", "Together these used 17 vCPU-minutes."]}}